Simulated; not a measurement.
{"property": "local vibrational modes of a defect", "host": "bixbyite Y₂O₃", "formula": "Y2O3", "defect": "a vacancy of O paired with an interstitial H", "symbol": "v_O–H_i", "charge": "-1", "space_group_of_the_host": "Ia-3", "series": ["Local modes of an interstitial H paired with another defect, in bixbyite Y₂O₃", "Local modes of v_O–H_i in bixbyite Y₂O₃, by charge", "Local modes of v_O–H_i(-1) across hosts"], "method": "Every value is calculated by DFT, and not measured, in the plane-wave PAW program VASP 6.6.1, and is in the meta-GGA r²SCAN unless it's under another method's name. The cell has 80 sites, on the lattice of r²SCAN in our DFT code, with one mean-value k-point, a cutoff of 500 eV and the PAW files H_GW, O_GW_new and Y_sv. Its charge has a uniform background, and its forces no correction for that. Each run began with a rough one in PBEsol, from neutral atoms, whose mismatch in charge can set off a BRMIX warning there. The form and spin that it starts from were the lowest at this charge in HSE06, in a search of many sites, shapes and spins in our DFT code, on an earlier build, in which this charge is stable for some Fermi levels. That leaves out states whose carrier spreads into the host's bands. Such a search misses a lower form in about 4% of cases. r²SCAN relaxed that start, and moved the light atom (H#1) by ±0.02 Å along three axes. The other force constants began as the perfect supercell's in r²SCAN, with guessed springs for new bonds. Those that a local mode needs were then calculated, by further moves along it, until at least 95% of it lay along calculated moves. That analysis is by our own code. To compare methods, the screened hybrid HSE06 and the GGAs PBEsol and RPBE were each set to relax the defect in that cell, and to move it there along the highest of those modes, up to three (only the highest of a degenerate set), allowing for a small change in their shape. All keep that one lattice. Each method's own would change its values. There is no dispersion term, spin–orbit coupling, temperature or zero-point expansion of the lattice.", "lab_check": "For modes of H, r²SCAN passed a check against 43 measured lines, mostly stretches, in Si, Ge, III–V and II–VI compounds and oxides. Taking the anharmonic fundamental where one is given, it was 3.3% off on average and 12% at worst, and its changes between defects in one host were 15% off, with the right sign in all 61 that were over 3%. Ten of those stretches have only a harmonic value, which was 5% too high on average. With the same anharmonic shifts, HSE06 was about 4% off (mostly too high), PBEsol 6% (mostly too low) and RPBE 3%. Over both H and heavier atoms, 45 isotope shifts were 4.6% off. Most of the measured lines were read in abstracts, reviews and tables, and no mode in a gap of the host's bands was among them.", "known_error": "In 95 defects in oxides, nitrides and other crystals with wide gaps, a cell of about twice this size changed local modes by 0.5% on average and 2.6% at most, but for one that relaxed otherwise. A 2×2×2 k-mesh changed those of about 120 defects by 0.2% on average and 3% at most. Harder PAW files at 950 eV changed 115 defects' modes by 0.5% on average and 7% at most. Moving every atom changed three defects' by at most 0.2%. A mode near a band's edge can count as local in one cell and not in another, and one can be missed if it's weakly localised, above all in a gap, or if it lies mostly on a displaced neighbour. Under 1,000 cm⁻¹ HSE06's values, which come from its forces, are now and then rough. ", "definitions": "A local mode here lies outside the perfect crystal's phonon bands (over 1% above their top, or in a gap and 2.5% clear of them), and has at least 30% of its kinetic energy on the light atoms and their neighbours. The defect's other atoms may have modes of their own, which are given apart, and only where they were calculated and lie over 2% above the bands. The point group is that of the atoms within about 3 Å of the defect, to 0.05 Å. Modes that it makes degenerate are given as one, at their mean, since the cell's shape and its k-points can split them, and can lower the point group too. Wavenumbers are harmonic unless they're called anharmonic, and are for each element's commonest isotope. Whether a mode shows in infrared absorption or Raman scattering isn't calculated. A light atom's force constants and own wavenumbers are with every other atom held, along its three principal axes, and aren't lines of a spectrum. Its quartiles are those of the wavenumbers among which its kinetic energy along that axis is shared once all atoms move. Inside the host's bands these are rough, since they rest mostly on the perfect crystal's force constants, and are no sharp lines. A small v is a vacancy.", "structure_in_r²SCAN": {"shape": "One H lies between the sites, with 4 Y at 2.28 to 2.31 Å and 6 O at 2.53 to 2.59 Å. A 4-fold site of O is empty, 4.11 Å from the H.", "point_group": "C1", "atoms_Å": {"H#1": "0.000 0.000 0.000", "Y#2": "-1.303 1.299 -1.354", "Y#3": "1.128 -1.483 -1.345", "Y#4": "1.477 1.363 1.136", "Y#5": "-1.362 -1.117 1.497", "O#6": "-0.473 -2.484 -0.042", "O#7": "2.487 0.067 -0.453", "O#8": "-0.052 0.465 2.495", "O#9": "-0.101 2.586 0.081", "O#10": "-2.590 -0.024 -0.037", "O#11": "0.085 0.046 -2.589"}, "largest_force_left_eV/Å": 0.008}, "electrons_in_r²SCAN": {"net_spin_μB": 0, "least_gap_within_one_spin_at_the_k_point_eV": 1.55, "energies_of_other_net_spins_above_it_unrelaxed_eV": {"2 μB": 0.9}}, "top_of_the_host's_phonon_bands_in_r²SCAN": "619 cm⁻¹, from the force constants of a perfect cell of 160 sites. Those lack the long-range field of the longest longitudinal optical waves, which may lie higher, or in a gap. Without that field a gap among the optical bands can also close, and a mode in it then isn't listed.", "local_modes": [{"r²SCAN_wavenumber_cm⁻¹": 1137, "degeneracy": 1, "lies": "84% above the host's phonon bands", "shares_of_its_kinetic_energy": {"H#1": 0.98}, "moves_for_a_longest_of_1": {"H#1": "-0.42 0.50 0.76"}, "changes_of_bonds_with_those_moves": {"H#1–Y#3": 0.97, "H#1–Y#4": -0.4, "H#1–Y#5": -0.49, "H#1–O#6": 0.44, "H#1–O#7": 0.54, "H#1–O#8": -0.87, "H#1–O#9": -0.55, "H#1–O#10": -0.41, "H#1–O#11": 0.78}, "direction_of_H#1's_move": "15° from a ⟨111⟩ direction", "isotopes_in_r²SCAN": [{"change": "D in place of H at H#1", "wavenumber_cm⁻¹": 816, "shift_cm⁻¹": -320.6, "ratio_of_H's_to_D's": 1.393}], "by_method_cm⁻¹": {"r²SCAN": 1137, "HSE06": 1134, "PBEsol": 1087, "RPBE": 1113}, "methods'_range_as_%_of_their_mean": 4.4}, {"r²SCAN_wavenumber_cm⁻¹": 1123, "degeneracy": 1, "lies": "81% above the host's phonon bands", "shares_of_its_kinetic_energy": {"H#1": 0.97}, "moves_for_a_longest_of_1": {"H#1": "-0.73 -0.68 0.05"}, "changes_of_bonds_with_those_moves": {"H#1–Y#4": 0.85, "H#1–Y#5": -0.79, "H#1–O#6": -0.83, "H#1–O#7": 0.76, "H#1–O#9": 0.67, "H#1–O#10": -0.75}, "direction_of_H#1's_move": "4° from a ⟨110⟩ direction", "isotopes_in_r²SCAN": [{"change": "D in place of H at H#1", "wavenumber_cm⁻¹": 807, "shift_cm⁻¹": -315.8, "ratio_of_H's_to_D's": 1.391}], "by_method_cm⁻¹": {"r²SCAN": 1123, "HSE06": 1123, "PBEsol": 1070, "RPBE": 1097}, "methods'_range_as_%_of_their_mean": 4.8}, {"r²SCAN_wavenumber_cm⁻¹": 1021, "degeneracy": 1, "lies": "65% above the host's phonon bands", "shares_of_its_kinetic_energy": {"H#1": 0.96}, "moves_for_a_longest_of_1": {"H#1": "0.54 -0.53 0.65"}, "changes_of_bonds_with_those_moves": {"H#1–Y#2": 1.0, "H#1–Y#3": -0.23, "H#1–Y#4": -0.35, "H#1–Y#5": -0.36, "H#1–O#6": -0.43, "H#1–O#7": -0.42, "H#1–O#8": -0.55, "H#1–O#9": 0.55, "H#1–O#10": 0.56, "H#1–O#11": 0.66}, "direction_of_H#1's_move": "5° from a ⟨111⟩ direction", "isotopes_in_r²SCAN": [{"change": "D in place of H at H#1", "wavenumber_cm⁻¹": 741, "shift_cm⁻¹": -279.5, "ratio_of_H's_to_D's": 1.377}], "by_method_cm⁻¹": {"r²SCAN": 1021, "HSE06": 1018, "PBEsol": 996, "RPBE": 993}, "methods'_range_as_%_of_their_mean": 2.7}], "light_atoms_in_r²SCAN": [{"atom": "H#1", "neighbours_Å": {"Y#2": 2.285, "Y#3": 2.298, "Y#4": 2.309, "Y#5": 2.312, "O#6": 2.529, "O#7": 2.529, "O#8": 2.538, "O#9": 2.589, "O#10": 2.591, "O#11": 2.591}, "principal_axes": [{"axis": "-0.42 0.50 0.76", "force_constant_eV/Å²": 4.69, "own_wavenumber_cm⁻¹": 1125, "quartiles_cm⁻¹": [1140, 1140, 1140]}, {"axis": "0.73 0.68 -0.05", "force_constant_eV/Å²": 4.57, "own_wavenumber_cm⁻¹": 1110, "quartiles_cm⁻¹": [1120, 1120, 1120]}, {"axis": "-0.54 0.53 -0.65", "force_constant_eV/Å²": 3.73, "own_wavenumber_cm⁻¹": 1003, "quartiles_cm⁻¹": [1020, 1020, 1020]}], "harmonic_zero_point_energy_saved_by_D_meV": 58}], "bonds_by_method_Å": {"mean from H#1 to Y#2, Y#3, Y#4 and Y#5": {"r²SCAN": 2.301, "HSE06": 2.301, "PBEsol": 2.3, "RPBE": 2.299}}, "host_crystal": {"primitive_cell_Å": ["5.3045 5.3045 5.3045", "5.3045 -5.3045 -5.3045", "-5.3045 5.3045 -5.3045"], "supercell_matrices": {"80 sites": [[1, 0, 1], [0, 1, 1], [-1, -1, 0]]}}, "run_times": ["r²SCAN relaxation, force constants and local modes, in VASP, in the small cell (80 atoms): 2,220 s on 16 vCPUs (Intel Xeon).", "HSE06 relaxation and displacements, in VASP, in the small cell (80 atoms): 3,046 s on 32 vCPUs (Intel Xeon).", "PBEsol relaxation and displacements, in VASP, in the small cell (80 atoms): 810 s on 16 vCPUs (Intel Xeon).", "RPBE relaxation and displacements, in VASP, in the small cell (80 atoms): 584 s on 16 vCPUs (Intel Xeon).", "r²SCAN single point at another spin, in VASP, in the small cell (80 atoms): 309 s on 16 vCPUs (Intel Xeon)."]}